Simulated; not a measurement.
{"material": "F-43m SiGe(110) on Cmcm Gd₃NbO₇(100)", "family": "junctions of semiconductors and insulators", "design": {"substrate": "Gd3NbO7", "film": "SiGe", "fit": 1}, "method": "One abrupt interface between two stoichiometric slabs in vacuum, at 0 K, with the film strained to the substrate. Indices are on the axes of each space group's standard setting. Each crystal was relaxed beforehand in r²SCAN+rVV10 in VASP. The learned potential PET-MAD ranked its faces and endings, and with D3 chose the arrangement, and but for magnetic metals and some other magnets set the film's thinning and inner displacements and each slab's far face, which DFT holds as they are. r²SCAN+rVV10 in our DFT code (PAW, 480 eV, dipole correction) relaxed up to 6 Å on each side of the interface, and the same atoms of each slab alone, for up to three pairs of endings. The values are those of the pair with the highest work of separation less the cost of its two cuts, which is the potential's less what the bare slabs gain in DFT. Band edges are those of the unstrained bulk crystals in HSE06, plus any spin–orbit shift from r²SCAN in VASP, lined up by the atoms' potentials in each slab's middle, and followed to the interface along any field there.", "check_against_measurements": {"summary": "The valence offsets were compared with published measurements on 103 pairs, whatever face was measured, and the conduction offsets on 40, many of them derived from measured gaps. They were 0.91 and 0.93 eV off (root mean square). Half of the valence offsets were within 0.38 eV, but 19 missed by over 1 eV, and the worst by 3.9 eV. Sorted afterwards, those with a face that is said to be made neutral by a partly filled plane, or with a warning of a field, did no better than predicting no change, and those with a gap of over 6 eV were about 1.2 eV off. The work and the dipole are unchecked. About a fifth of the library was added after this comparison: most of its magnets, ordered alloys and semimetals, every crystal of over 24 atoms, and those with Pr, Nd or a noble gas.", "properties": {"valence offset": {"bar": "missed, with a mean error in a change of 0.92 eV, against a bar of 0.35 and 1.76 for predicting no change", "least_change_taken_as_resolved": "0.95 eV"}, "conduction offset": {"bar": "missed, with a mean error in a change of 0.70 eV, against a bar of 0.35 and 1.42 for predicting no change", "least_change_taken_as_resolved": "0.95 eV"}}}, "known_limit": "Where our DFT code holds a lanthanide's 4f shell in the core, it uses pslibrary's PAW files with an added f projector. That projector was set by agreement with VASP, so a repeat in VASP isn't wholly independent. Our DFT code often warns that a k-mesh, which is shifted off Γ, lacks the crystal's symmetry. For 107 bulk crystals with that warning, the HSE06 gaps were within 0.1 eV of VASP's. Its effect on the slabs is untested.", "warnings": ["The 4f electrons of Gd are held in the core, as for a trivalent atom, by pslibrary's PAW files with an added f projector that was set by agreement with VASP.", "Nothing tests how far the two crystals would react in time, or whether this interface could be grown. Other faces, endings or oxygen contents can give very different values."], "caution": "Some of these results are doubtful; see the notes after them.", "substrate": {"formula": "Gd3NbO7", "space_group": "Cmcm", "lattice_lengths_A": [7.429, 10.543, 7.512], "face": "(100)", "cells_in_the_ending": 1, "outer_planes_before_relaxing": "O, Gd₂O₃ at 0.7 Å, Gd₂Nb₂O₆ at 2.3 Å (the cut goes through a plane of Gd₂O₄, and leaves it partly filled, with O)", "on_the_relaxed_bare_face": "each element's outermost atom lies at a depth of 0.0 Å for O, 0.3 Å for Gd and 2.1 Å for Nb", "hse06_gap_eV": 4.26, "r2scan_rvv10_gap_without_spin_orbit_coupling_eV": 3.24, "spin_orbit_coupling_included": true, "bare_ionisation_energy_eV": 5.48, "bare_electron_affinity_eV": 1.22}, "film": {"formula": "SiGe", "space_group": "F-43m", "lattice_lengths_A": [5.53, 5.53, 5.53], "face": "(110)", "cells_in_the_ending": 1, "outer_planes_before_relaxing": "SiGe, SiGe at 2.0 Å", "on_the_relaxed_bare_face": "each element's outermost atom lies at a depth of 0.0 Å for Ge and 0.9 Å for Si", "note": "The lattice lengths are the unstrained crystal's, and the bare levels the strained film's.", "hse06_gap_eV": 1.01, "r2scan_rvv10_gap_without_spin_orbit_coupling_eV": 0.72, "spin_orbit_coupling_included": true, "bare_ionisation_energy_eV": 5.05, "bare_electron_affinity_eV": 4.04}, "fit": "4 cells of SiGe(110) on 1 of Gd₃NbO₇(100), with [1-10] along [001], in 79.2 Å² and 214 atoms; the film is strained by −4.0% and −4.7% in the plane and +3.2% along its normal", "values": {"valence_offset_eV": 3.74, "conduction_offset_eV": 0.49, "work_of_separation_J_per_m2": 1.52, "shortest_distance_across_A": 1.64, "interface_dipole_eV": 3.32, "alignment": "staggered (type II), with the lower conduction edge in Gd₃NbO₇ and the higher valence edge in SiGe"}, "standard_errors": {}, "definitions": {"valence_offset_eV": "The film's valence edge less the substrate's.", "conduction_offset_eV": "The film's conduction edge less the substrate's.", "work_of_separation_J_per_m2": "The energy to part the interface into two relaxed slabs, with the film still strained.", "shortest_distance_across_A": "The shortest distance between an atom of the substrate and one of the film.", "interface_dipole_eV": "How far joining raises the film's levels against the substrate's, from where a common vacuum level puts them."}, "search": ["the learned potential PET-MAD, with D3's dispersion, relaxed 40 placings of 3 pairs of endings, and has a work of separation of 1.66 J/m² for this one", "Gd₃NbO₇ ends, before relaxing and in one cell of its face, in O, Gd₂O₃ at 0.7 Å, Gd₂Nb₂O₆ at 2.3 Å (the cut goes through a plane of Gd₂O₄, and leaves it partly filled, with O)", "SiGe ends, before relaxing and in one cell of its face, in SiGe, SiGe at 2.0 Å", "the far face of SiGe, away from the interface, is capped with hydrogen, which the count of atoms includes", "the potential has no spin, and was given Y in place of Gd"], "other_endings": ["in the same DFT with Gd₃NbO₇ ending in Gd₂O₄, Gd₂Nb₂O₆ at 1.7 Å (the cut goes through a plane of Gd₄O₄, and leaves it partly filled, with Gd₂O₄), which ranks 0.27 J/m² behind: valence offset +3.67 eV, conduction offset +0.41 eV, dipole +4.10 eV and work of separation 1.24 J/m², with a bare ionisation energy of 4.62 eV for Gd₃NbO₇ and Si–O nearest across (its joined cell's furthest atom, of O, moved 0.53 Å; less sure, for a field in a slab and states deep in a bare slab's gap)", "in the same DFT with Gd₃NbO₇ ending in Gd₂, O₄ at 0.5 Å, Gd₂Nb₂O₆ at 2.0 Å (the cut goes through a plane of Gd₄O₄, and leaves it partly filled, with Gd₂), which ranks 0.30 J/m² behind: valence offset +4.17 eV, conduction offset +0.92 eV, dipole +3.21 eV and work of separation 1.31 J/m², with a bare ionisation energy of 6.02 eV for Gd₃NbO₇ and Si–O nearest across (its joined cell's furthest atom, of O, moved 0.94 Å; less sure, for a field in a slab and states deep in a bare slab's gap)"], "bonding": "shortest distance across 1.64 Å (Si–O, the film's atom first); contacts within 1.17 times their covalent radii and 0.7 Å of both atoms' shortest: Si–O 3.8 per nm² at 1.64–1.75 Å, Ge–Gd 3.8 per nm² at 2.78–3.14 Å, Si–Gd 1.3 per nm² at 3.30 Å", "structure": {"cell_A": [[7.512, 0.0, 0.0], [0.0, 10.543, 0.0], [0.0, 0.0, 57.6]], "symbols": "O Gd Gd O O O Gd Gd Nb Nb O O O O O O O O O O Gd Gd Gd Gd O O O O Gd Gd Nb Nb O O O O O O O O O O Gd Gd Gd Gd O O O O Gd Gd Nb Nb O O O O O O O O O O Gd Gd Gd Gd O O O O Gd Gd Nb Nb O O O O O O O O O O Gd Gd Gd Gd O O O O Gd Gd Nb Nb O O O O O O O O O Gd Gd O Ge Si Ge Si Ge Si Ge Si Ge Si Ge Si Ge Si Ge Si Ge Si Ge Si Ge Si Ge Si H H Ge Si Ge Si Ge Si Ge Si Ge Si Ge Si Ge Si Ge Si Ge Si Ge Si Ge Si Ge Si H H Ge Si Ge Si Ge Si Ge Si Ge Si Ge Si Ge Si Ge Si Ge Si Ge Si Ge Si Ge Si H H Ge Si Ge Si Ge Si Ge Si Ge Si Ge Si Ge Si Ge Si Ge Si Ge Si Ge Si Ge Si H H", "substrate_atoms": 110, "positions_from_the_learned_potential_A": [[7.46, 9.86, 6.94], [6.6, 8.08, 7.18], [1.89, 3.35, 7.28], [0.63, 6.84, 8.03], [7.46, 4.15, 7.43], [3.68, 4.6, 7.27], [3.88, 10.47, 9.29], [0.15, 0.17, 8.9], [3.89, 5.19, 9.04], [0.01, 5.31, 8.94], [1.92, 1.73, 8.59], [5.42, 8.88, 8.71], [1.93, 4.58, 9.11], [5.64, 6.01, 8.77], [1.94, 9.5, 9.29], [5.67, 1.21, 9.13], [7.32, 3.94, 10.4], [4.11, 3.9, 10.33], [0.08, 6.52, 10.61], [3.49, 6.62, 10.25], [1.87, 2.82, 10.65], [5.64, 7.71, 10.61], [5.76, 2.41, 10.89], [1.73, 8.04, 10.82], [0.34, 1.33, 11.18], [3.48, 1.3, 11.15], [7.19, 9.27, 11.15], [4.11, 9.24, 11.21], [3.76, 5.27, 12.62], [0.0, 5.27, 12.62], [3.76, 0.0, 12.62], [0.0, 0.0, 12.62], [1.88, 6.7, 12.62], [5.63, 3.84, 12.62], [1.88, 9.85, 12.62], [5.63, 0.7, 12.62], [1.88, 3.91, 12.62], [5.63, 6.64, 12.62], [7.27, 9.24, 14.08], [3.99, 9.24, 14.08], [0.24, 1.3, 14.08], [3.52, 1.3, 14.08], [1.88, 8.1, 14.34], [5.63, 2.44, 14.34], [5.63, 7.72, 14.61], [1.88, 2.83, 14.61], [0.24, 6.58, 14.87], [3.52, 6.58, 14.87], [7.27, 3.97, 14.87], [3.99, 3.97, 14.87], [3.76, 0.0, 16.33], [0.0, 0.0, 16.33], [3.76, 5.27, 16.33], [0.0, 5.27, 16.33], [1.88, 1.43, 16.33], [5.63, 9.11, 16.33], [1.88, 4.57, 16.33], [5.63, 5.97, 16.33], [1.88, 9.18, 16.33], [5.63, 1.37, 16.33], [7.27, 3.97, 17.79], [3.99, 3.97, 17.79], [0.24, 6.58, 17.79], [3.52, 6.58, 17.79], [1.88, 2.83, 18.06], [5.63, 7.72, 18.06], [5.63, 2.44, 18.32], [1.88, 8.1, 18.32], [0.24, 1.3, 18.59], [3.52, 1.3, 18.59], [7.27, 9.24, 18.59], [3.99, 9.24, 18.59], [3.72, 5.25, 19.83], [7.49, 5.25, 19.73], [3.7, 0.01, 20.01], [7.43, 0.03, 20.02], [1.88, 6.68, 20.06], [5.73, 3.8, 20.08], [1.88, 9.81, 20.04], [5.62, 0.71, 20.04], [1.75, 3.9, 19.96], [5.63, 6.61, 20.04], [7.25, 9.24, 21.53], [4.11, 9.24, 21.46], [0.4, 1.28, 21.45], [3.48, 1.36, 21.48], [1.93, 8.17, 21.75], [5.42, 2.66, 21.99], [5.66, 7.73, 22.02], [1.85, 2.84, 21.98], [0.4, 6.65, 22.53], [3.54, 6.81, 22.58], [7.29, 3.88, 22.62], [3.66, 4.29, 21.87], [3.9, 10.39, 23.49], [0.18, 0.15, 23.47], [3.75, 5.24, 23.61], [0.1, 5.32, 23.73], [1.94, 1.61, 23.83], [5.52, 8.81, 23.97], [1.93, 4.62, 24.04], [5.7, 5.95, 23.64], [1.93, 9.36, 23.52], [5.73, 1.04, 23.32], [4.53, 3.57, 24.08], [7.38, 5.97, 25.67], [3.78, 6.02, 25.66], [3.1, 2.49, 25.35], [5.54, 7.36, 25.46], [3.9, 0.55, 25.74], [0.02, 1.35, 49.47], [1.9, 2.72, 49.48], [5.66, 3.97, 47.46], [0.02, 0.08, 47.46], [0.02, 1.33, 45.45], [5.66, 2.71, 45.45], [5.66, 3.96, 43.44], [0.02, 0.07, 43.44], [0.02, 1.33, 41.42], [5.66, 2.71, 41.42], [5.66, 9.23, 39.4], [0.02, 0.07, 39.4], [0.02, 1.33, 37.38], [5.66, 2.71, 37.38], [5.66, 3.96, 35.37], [0.02, 0.07, 35.37], [0.02, 1.33, 33.35], [5.66, 2.71, 33.35], [5.64, 3.96, 31.33], [0.02, 0.09, 31.31], [0.05, 1.38, 29.29], [5.64, 2.74, 29.29], [5.52, 3.67, 27.13], [0.12, 0.48, 27.02], [0.02, 0.37, 50.66], [1.9, 3.68, 50.62], [0.02, 6.62, 49.47], [1.9, 7.99, 49.48], [5.66, 9.24, 47.46], [0.02, 5.36, 47.46], [0.02, 6.6, 45.45], [5.66, 7.98, 45.45], [5.66, 9.23, 43.44], [0.02, 5.34, 43.44], [0.02, 6.6, 41.42], [5.66, 7.98, 41.42], [5.66, 3.96, 39.4], [0.02, 5.34, 39.4], [0.02, 6.6, 37.38], [5.66, 7.98, 37.38], [5.66, 9.23, 35.37], [0.02, 5.34, 35.37], [0.02, 6.6, 33.35], [5.66, 7.98, 33.35], [5.65, 9.27, 31.39], [0.02, 5.34, 31.31], [7.46, 6.54, 29.24], [5.69, 8.06, 29.37], [6.04, 9.3, 27.44], [7.36, 5.15, 27.21], [0.02, 5.64, 50.66], [1.9, 8.95, 50.62], [3.78, 1.35, 49.47], [5.66, 2.72, 49.48], [1.9, 3.97, 47.46], [3.78, 0.08, 47.46], [3.78, 1.33, 45.45], [1.9, 2.71, 45.45], [1.9, 3.96, 43.44], [3.78, 0.07, 43.44], [3.78, 1.33, 41.42], [1.9, 2.71, 41.42], [1.9, 9.23, 39.4], [3.78, 0.07, 39.4], [3.78, 1.33, 37.38], [1.9, 2.71, 37.38], [1.9, 3.96, 35.37], [3.78, 0.07, 35.37], [3.78, 1.33, 33.35], [1.9, 2.71, 33.35], [1.93, 4.0, 31.37], [3.75, 0.08, 31.3], [3.78, 1.28, 29.25], [1.94, 2.75, 29.37], [1.78, 3.92, 27.37], [4.0, 10.37, 27.21], [3.78, 0.37, 50.66], [5.66, 3.68, 50.62], [3.78, 6.62, 49.47], [5.66, 7.99, 49.48], [1.9, 9.24, 47.46], [3.78, 5.36, 47.46], [3.78, 6.6, 45.45], [1.9, 7.98, 45.45], [1.9, 9.23, 43.44], [3.78, 5.34, 43.44], [3.78, 6.6, 41.42], [1.9, 7.98, 41.42], [1.9, 3.96, 39.4], [3.78, 5.34, 39.4], [3.78, 6.6, 37.38], [1.9, 7.98, 37.38], [1.9, 9.23, 35.37], [3.78, 5.34, 35.37], [3.78, 6.6, 33.35], [1.9, 7.98, 33.35], [1.88, 9.21, 31.34], [3.8, 5.4, 31.27], [3.8, 6.66, 29.2], [1.84, 7.93, 29.32], [1.85, 9.53, 27.62], [3.71, 5.25, 27.2], [3.78, 5.64, 50.66], [5.66, 8.95, 50.62]], "relaxed_positions_A": [[7.46, 9.86, 6.94], [6.6, 8.08, 7.18], [1.89, 3.35, 7.28], [0.63, 6.84, 8.03], [7.46, 4.15, 7.43], [3.68, 4.6, 7.27], [3.88, 10.47, 9.29], [0.15, 0.17, 8.9], [3.89, 5.19, 9.04], [0.01, 5.31, 8.94], [1.92, 1.73, 8.59], [5.42, 8.88, 8.71], [1.93, 4.58, 9.11], [5.64, 6.01, 8.77], [1.94, 9.5, 9.29], [5.67, 1.21, 9.13], [7.32, 3.94, 10.4], [4.11, 3.9, 10.33], [0.08, 6.52, 10.61], [3.49, 6.62, 10.25], [1.87, 2.82, 10.65], [5.64, 7.71, 10.61], [5.76, 2.41, 10.89], [1.73, 8.04, 10.82], [0.34, 1.33, 11.18], [3.48, 1.3, 11.15], [7.19, 9.27, 11.15], [4.11, 9.24, 11.21], [3.76, 5.27, 12.62], [0.0, 5.27, 12.62], [3.76, 0.0, 12.62], [0.0, 0.0, 12.62], [1.88, 6.7, 12.62], [5.63, 3.84, 12.62], [1.88, 9.85, 12.62], [5.63, 0.7, 12.62], [1.88, 3.91, 12.62], [5.63, 6.64, 12.62], [7.27, 9.24, 14.08], [3.99, 9.24, 14.08], [0.24, 1.3, 14.08], [3.52, 1.3, 14.08], [1.88, 8.1, 14.34], [5.63, 2.44, 14.34], [5.63, 7.72, 14.61], [1.88, 2.83, 14.61], [0.24, 6.58, 14.87], [3.52, 6.58, 14.87], [7.27, 3.97, 14.87], [3.99, 3.97, 14.87], [3.76, 0.0, 16.33], [0.0, 0.0, 16.33], [3.76, 5.27, 16.33], [0.0, 5.27, 16.33], [1.88, 1.43, 16.33], [5.63, 9.11, 16.33], [1.88, 4.57, 16.33], [5.63, 5.97, 16.33], [1.88, 9.18, 16.33], [5.63, 1.37, 16.33], [7.27, 3.97, 17.79], [3.99, 3.97, 17.79], [0.24, 6.58, 17.79], [3.52, 6.58, 17.79], [1.88, 2.83, 18.06], [5.63, 7.72, 18.06], [5.63, 2.44, 18.32], [1.88, 8.1, 18.32], [0.24, 1.3, 18.59], [3.52, 1.3, 18.59], [7.27, 9.24, 18.59], [3.99, 9.24, 18.59], [3.73, 5.25, 19.93], [7.5, 5.26, 19.79], [3.73, 0.02, 20.05], [7.47, 0.03, 20.08], [1.87, 6.67, 20.05], [5.73, 3.81, 20.08], [1.88, 9.83, 20.05], [5.63, 0.72, 20.06], [1.76, 3.88, 20.01], [5.63, 6.63, 20.06], [7.25, 9.22, 21.52], [4.09, 9.22, 21.48], [0.36, 1.28, 21.49], [3.44, 1.32, 21.48], [1.92, 8.15, 21.78], [5.44, 2.6, 22.0], [5.67, 7.7, 22.09], [1.84, 2.86, 22.09], [0.37, 6.6, 22.53], [3.56, 6.7, 22.48], [7.27, 3.85, 22.71], [3.7, 4.22, 21.91], [3.86, 10.37, 23.59], [0.19, 0.13, 23.69], [3.77, 5.2, 23.66], [0.08, 5.32, 23.8], [2.02, 1.53, 23.89], [5.48, 8.76, 24.07], [1.92, 4.6, 24.01], [5.69, 5.92, 23.74], [1.89, 9.25, 23.62], [5.71, 0.97, 23.36], [4.53, 3.53, 24.08], [7.46, 6.0, 25.72], [3.72, 5.94, 25.65], [3.17, 2.47, 25.48], [5.51, 7.33, 25.63], [3.93, 0.48, 25.8], [0.04, 1.3, 49.49], [1.92, 2.68, 49.5], [5.68, 3.92, 47.48], [0.04, 0.04, 47.48], [0.04, 1.29, 45.46], [5.68, 2.67, 45.47], [5.67, 3.92, 43.45], [0.04, 0.03, 43.45], [0.04, 1.29, 41.44], [5.68, 2.67, 41.44], [5.67, 9.19, 39.42], [0.04, 0.03, 39.42], [0.04, 1.29, 37.4], [5.68, 2.67, 37.4], [5.67, 3.92, 35.38], [0.04, 0.03, 35.38], [0.04, 1.29, 33.37], [5.68, 2.67, 33.37], [5.67, 3.89, 31.33], [0.03, 0.06, 31.32], [0.07, 1.32, 29.28], [5.66, 2.68, 29.27], [5.59, 3.66, 27.1], [0.19, 0.43, 26.97], [0.04, 0.33, 50.67], [1.92, 3.64, 50.64], [0.04, 6.57, 49.49], [1.92, 7.95, 49.5], [5.68, 9.19, 47.48], [0.04, 5.31, 47.48], [0.04, 6.56, 45.46], [5.68, 7.94, 45.47], [5.67, 9.19, 43.45], [0.04, 5.3, 43.45], [0.04, 6.56, 41.44], [5.68, 7.94, 41.44], [5.67, 3.92, 39.42], [0.04, 5.3, 39.42], [0.04, 6.56, 37.4], [5.68, 7.94, 37.4], [5.67, 9.19, 35.38], [0.04, 5.3, 35.38], [0.04, 6.56, 33.37], [5.68, 7.94, 33.37], [5.66, 9.23, 31.43], [0.04, 5.28, 31.32], [7.48, 6.53, 29.28], [5.71, 8.03, 29.44], [6.1, 9.31, 27.54], [7.38, 5.19, 27.26], [0.04, 5.6, 50.67], [1.92, 8.91, 50.64], [3.8, 1.3, 49.49], [5.68, 2.68, 49.5], [1.92, 3.92, 47.48], [3.8, 0.04, 47.48], [3.8, 1.29, 45.46], [1.92, 2.67, 45.47], [1.92, 3.92, 43.45], [3.8, 0.03, 43.45], [3.8, 1.29, 41.44], [1.92, 2.67, 41.44], [1.92, 9.19, 39.42], [3.8, 0.03, 39.42], [3.8, 1.29, 37.4], [1.92, 2.67, 37.4], [1.92, 3.92, 35.38], [3.8, 0.03, 35.38], [3.8, 1.29, 33.37], [1.92, 2.67, 33.37], [1.96, 3.96, 31.39], [3.77, 0.04, 31.33], [3.78, 1.24, 29.27], [1.94, 2.71, 29.41], [1.76, 3.89, 27.41], [4.02, 10.29, 27.27], [3.8, 0.33, 50.67], [5.68, 3.64, 50.64], [3.8, 6.57, 49.49], [5.68, 7.95, 49.5], [1.92, 9.19, 47.48], [3.8, 5.31, 47.48], [3.8, 6.56, 45.46], [1.92, 7.94, 45.47], [1.92, 9.19, 43.45], [3.8, 5.3, 43.45], [3.8, 6.56, 41.44], [1.92, 7.94, 41.44], [1.92, 3.92, 39.42], [3.8, 5.3, 39.42], [3.8, 6.56, 37.4], [1.92, 7.94, 37.4], [1.92, 9.19, 35.38], [3.8, 5.3, 35.38], [3.8, 6.56, 33.37], [1.92, 7.94, 33.37], [1.9, 9.2, 31.4], [3.83, 5.35, 31.28], [3.83, 6.64, 29.19], [1.87, 7.91, 29.4], [1.89, 9.52, 27.71], [3.72, 5.19, 27.24], [3.8, 5.6, 50.67], [5.68, 8.91, 50.64]], "largest_force_eV_per_A": 0.058}, "notes_on_the_results": {"warnings": ["Gd₃NbO₇'s bare levels, and so the dipole, are those of its partly filled plane, and may be far from a real surface's. So may the line-up, where the crystals hardly bond.", "The slab of SiGe carries a field, by which its levels are put 0.15 eV higher at the interface than in its middle. The values are less sure for that.", "Alone, the slab of SiGe has states deep in its gap, as a face that isn't fully reconstructed does. Its bare levels, the dipole and the work may therefore be far from a real surface's, and so may the line-up where the crystals hardly bond.", "The joined cell has rearranged, moving an atom of Gd in Gd₃NbO₇ by 1.3 Å, and another search could end elsewhere."]}, "run_times": ["structure search with the learned potential PET-MAD and D3 (214 atoms): 1,432 s on 16 vCPUs (AMD EPYC).", "r²SCAN+rVV10 potentials and edges of a bulk crystal in our DFT code (22 atoms): 8 s on 16 vCPUs (AMD EPYC).", "HSE06 band edges of a bulk crystal in our DFT code (22 atoms): 48 s on 60 vCPUs (AMD EPYC).", "r²SCAN+rVV10 potentials and edges of a bulk crystal in our DFT code (2 atoms): 3 s on 16 vCPUs (AMD EPYC).", "HSE06 band edges of a bulk crystal in our DFT code (2 atoms): 4 s on 16 vCPUs (AMD EPYC).", "r²SCAN+rVV10 relaxation of a slab in our DFT code, 12 runs (110 to 214 atoms): 662 to 5,860 s each on 16 vCPUs (AMD EPYC, Intel Xeon).", "r²SCAN+rVV10 single point of a slab in our DFT code, 6 runs (110 to 214 atoms): 207 to 2,692 s each on 16 vCPUs (AMD EPYC).", "r²SCAN+rVV10 relaxation of a slab in our DFT code (104 atoms): 94 s on 16 vCPUs (AMD EPYC).", "r²SCAN+rVV10 single point of a slab in our DFT code (104 atoms): 54 s on 16 vCPUs (AMD EPYC)."]}